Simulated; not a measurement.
{"series": "The 180° wall on (21-30), an IDB* with a kink every 2½ cells, whose step moves those kinks, in AlN, with Zr in place of Al, with a charge of +1, at (0.333, 0.667, 0) of the non-polar parent's cell", "what_changes": "the cell's width", "about": "These values are gathered from the members' own records, and the series may have further members that aren't given here. A pair of members is compared in the methods that have both. The methods disagree on it if two put it in opposite orders, each by more than any stated margin, and it's otherwise too close to tell if one is within that margin. Signs are counted likewise. A percentage is null where the mean size is within the margin. Agreement between methods doesn't show that they're right.", "quantities": [{"quantity": "the defect's binding energy to the wall, in eV", "methods_and_checks": ["Plane-wave PAW DFT at 0 K in the DFT code. The structures are r²SCAN+rVV10's, and the other methods are single points on those, scaled to their own lattices. No measured binding energy was found. In cells of 1.5 to 2.25 times the area, those of 54 cases in wurtzites changed on average by 7% of their mean size (one more took another form), three in PbTiO₃ by 27% and nine in HfO₂ by 23%."], "members": [{"member": "one defect to 82 Å²", "r²SCAN+rVV10": 0.052, "r²SCAN": 0.043, "PBEsol": 0.075, "LDA": 0.079, "HSE06": 0.066}, {"member": "one defect to 123 Å²", "r²SCAN+rVV10": 0.066, "r²SCAN": 0.057, "PBEsol": 0.088, "LDA": 0.094, "HSE06": 0.08}], "agreement": {"margin": 0.02, "all methods": {"on_each_member's_sign": {"agree": 2, "disagree": 0}, "on_each_pair's_order": {"agree": 0, "disagree": 0, "too_close_to_tell": 1}}, "r²SCAN against r²SCAN+rVV10": {"on_each_member's_sign": {"agree": 2, "disagree": 0}, "on_each_pair's_order": {"agree": 0, "disagree": 0, "too_close_to_tell": 1}, "mean_difference": -0.009, "mean_absolute_difference_as_percent_of_the_mean_size": 15.3, "mean_absolute_difference_in_changes_between_members_as_percent_of_their_mean_size": null}, "PBEsol against r²SCAN+rVV10": {"on_each_member's_sign": {"agree": 2, "disagree": 0}, "on_each_pair's_order": {"agree": 0, "disagree": 0, "too_close_to_tell": 1}, "mean_difference": 0.0225, "mean_absolute_difference_as_percent_of_the_mean_size": 38.1, "mean_absolute_difference_in_changes_between_members_as_percent_of_their_mean_size": null}, "LDA against r²SCAN+rVV10": {"on_each_member's_sign": {"agree": 2, "disagree": 0}, "on_each_pair's_order": {"agree": 0, "disagree": 0, "too_close_to_tell": 1}, "mean_difference": 0.0275, "mean_absolute_difference_as_percent_of_the_mean_size": 46.6, "mean_absolute_difference_in_changes_between_members_as_percent_of_their_mean_size": null}, "HSE06 against r²SCAN+rVV10": {"on_each_member's_sign": {"agree": 2, "disagree": 0}, "on_each_pair's_order": {"agree": 0, "disagree": 0, "too_close_to_tell": 1}, "mean_difference": 0.014, "mean_absolute_difference_as_percent_of_the_mean_size": 23.7, "mean_absolute_difference_in_changes_between_members_as_percent_of_their_mean_size": null}}}, {"quantity": "the barrier of the step through the defect, as the mean of its two directions, less the clean wall's, in eV", "methods_and_checks": ["Plane-wave PAW DFT at 0 K in the DFT code. The structures are r²SCAN+rVV10's, and the other methods are single points on those, scaled to their own lattices. These barriers are for a periodic cell, and none has been checked against a measurement. In AlN eight defects' effects on one changed by 100% of their mean size, on average, in a cell of twice the area."], "members": [{"member": "one defect to 82 Å²", "r²SCAN+rVV10": -0.315, "r²SCAN": -0.309, "PBEsol": -0.291, "LDA": -0.306, "HSE06": -0.312}, {"member": "one defect to 123 Å²", "r²SCAN+rVV10": -0.505, "r²SCAN": -0.503, "PBEsol": -0.461, "LDA": -0.482, "HSE06": -0.505}], "agreement": {"margin": 0.02, "all methods": {"on_each_member's_sign": {"agree": 2, "disagree": 0}, "on_each_pair's_order": {"agree": 1, "disagree": 0}}, "r²SCAN against r²SCAN+rVV10": {"on_each_member's_sign": {"agree": 2, "disagree": 0}, "on_each_pair's_order": {"agree": 1, "disagree": 0}, "mean_difference": 0.004, "mean_absolute_difference_as_percent_of_the_mean_size": 1.0, "mean_absolute_difference_in_changes_between_members_as_percent_of_their_mean_size": 2.1}, "PBEsol against r²SCAN+rVV10": {"on_each_member's_sign": {"agree": 2, "disagree": 0}, "on_each_pair's_order": {"agree": 1, "disagree": 0}, "mean_difference": 0.034, "mean_absolute_difference_as_percent_of_the_mean_size": 8.3, "mean_absolute_difference_in_changes_between_members_as_percent_of_their_mean_size": 10.5}, "LDA against r²SCAN+rVV10": {"on_each_member's_sign": {"agree": 2, "disagree": 0}, "on_each_pair's_order": {"agree": 1, "disagree": 0}, "mean_difference": 0.016, "mean_absolute_difference_as_percent_of_the_mean_size": 3.9, "mean_absolute_difference_in_changes_between_members_as_percent_of_their_mean_size": 7.4}, "HSE06 against r²SCAN+rVV10": {"on_each_member's_sign": {"agree": 2, "disagree": 0}, "on_each_pair's_order": {"agree": 1, "disagree": 0}, "mean_difference": 0.0015, "mean_absolute_difference_as_percent_of_the_mean_size": 0.4, "mean_absolute_difference_in_changes_between_members_as_percent_of_their_mean_size": 1.6}}}, {"quantity": "the highest climb to pass the defect, in the harder direction, less the clean wall's barrier, in eV", "methods_and_checks": ["Plane-wave PAW DFT at 0 K in the DFT code. The structures are r²SCAN+rVV10's, and the other methods are single points on those, scaled to their own lattices. These barriers are for a periodic cell, and none has been checked against a measurement. In AlN eight defects' effects on one changed by 100% of their mean size, on average, in a cell of twice the area."], "members": [{"member": "one defect to 82 Å²", "r²SCAN+rVV10": 0.091, "r²SCAN": 0.082, "PBEsol": 0.109, "LDA": 0.115, "HSE06": 0.1}, {"member": "one defect to 123 Å²", "r²SCAN+rVV10": 0.066, "r²SCAN": 0.057, "PBEsol": 0.089, "LDA": 0.094, "HSE06": 0.081}], "agreement": {"margin": 0.02, "all methods": {"on_each_member's_sign": {"agree": 2, "disagree": 0}, "on_each_pair's_order": {"agree": 0, "disagree": 0, "too_close_to_tell": 1}}, "r²SCAN against r²SCAN+rVV10": {"on_each_member's_sign": {"agree": 2, "disagree": 0}, "on_each_pair's_order": {"agree": 1, "disagree": 0}, "mean_difference": -0.009, "mean_absolute_difference_as_percent_of_the_mean_size": 11.5, "mean_absolute_difference_in_changes_between_members_as_percent_of_their_mean_size": 0.0}, "PBEsol against r²SCAN+rVV10": {"on_each_member's_sign": {"agree": 2, "disagree": 0}, "on_each_pair's_order": {"agree": 0, "disagree": 0, "too_close_to_tell": 1}, "mean_difference": 0.0205, "mean_absolute_difference_as_percent_of_the_mean_size": 26.1, "mean_absolute_difference_in_changes_between_members_as_percent_of_their_mean_size": 20.0}, "LDA against r²SCAN+rVV10": {"on_each_member's_sign": {"agree": 2, "disagree": 0}, "on_each_pair's_order": {"agree": 1, "disagree": 0}, "mean_difference": 0.026, "mean_absolute_difference_as_percent_of_the_mean_size": 33.1, "mean_absolute_difference_in_changes_between_members_as_percent_of_their_mean_size": 16.0}, "HSE06 against r²SCAN+rVV10": {"on_each_member's_sign": {"agree": 2, "disagree": 0}, "on_each_pair's_order": {"agree": 0, "disagree": 0, "too_close_to_tell": 1}, "mean_difference": 0.012, "mean_absolute_difference_as_percent_of_the_mean_size": 15.3, "mean_absolute_difference_in_changes_between_members_as_percent_of_their_mean_size": 24.0}}}]}